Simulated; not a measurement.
{"material": "P6₃/mmc ScTe(10-10) on R-3c AlF₃(0001)", "family": "metals on semiconductors and insulators", "design": {"substrate": "AlF3", "film": "ScTe", "fit": 1}, "method": "One abrupt interface between two stoichiometric slabs in vacuum, at 0 K, with the film strained to the substrate. Indices are on the axes of each space group's standard setting. Each crystal was relaxed beforehand in r²SCAN+rVV10 in VASP. The learned potential PET-MAD ranked its faces and endings, and with D3 chose the arrangement, and but for magnetic metals and some other magnets set the film's thinning and inner displacements and each slab's far face, which DFT holds as they are. r²SCAN+rVV10 in our DFT code (PAW, 480 eV, dipole correction) relaxed up to 6 Å on each side of the interface, and the same atoms of each slab alone, for up to three pairs of endings. The values are those of the pair with the highest work of separation less the cost of its two cuts, which is the potential's less what the bare slabs gain in DFT. Band edges are those of the unstrained bulk crystals in HSE06, plus any spin–orbit shift from r²SCAN in VASP, lined up by the atoms' potentials in each slab's middle, and followed to the interface along any field there.", "check_against_measurements": {"summary": "The barriers were compared with published measurements on 249 pairs, whatever face was measured and with a pair's two barriers related by its measured gap, and were 0.45 eV off for electrons and 0.53 for holes (root mean square), with the largest misses on wide gaps. Their differences between two substrates under one metal beat predicting none, though for electrons only narrowly without the gaps of over 5 eV, but those between two metals on one substrate didn't: they were 0.44 eV off against 0.38, though 70% of those measured at 0.2 eV or more had the right sign. The works were compared with those of 62 pairs, mostly from liquid drops on ceramics or glass and then raised by 28% (the median by which the solid metals' calculated surface energies exceed their liquids' measured surface tensions), and were 0.76 J/m² too high on average, most of all on nitrides, SiC and diamond, and their differences were worse than predicting none (1.04 against 0.54 J/m²). The dipole is unchecked. Where two metals' barriers were calculated to differ by 0.65 eV or more, the measured difference was typically a third of that, so a ranking of metals is the calculation's, and may not hold in real contacts. The 25 electron barriers that were calculated at 0.6 eV or less, with 1.5 eV or more for holes, were 0.5 eV too low on average. About a fifth of the library was added after this comparison: most of its magnets, ordered alloys and semimetals, every crystal of over 24 atoms, and those with Pr, Nd or a noble gas. Eleven electron barriers with those metals, seven of them Cr's, were then 0.77 eV off, or 0.43 without Cr on BN, which was 2.2 eV too low. Three more were stopped unfinished.", "properties": {"electron barrier": {"bar": "missed, with an error in a change of substrate of 0.63 eV, against a bar of 0.40 and 1.31 for predicting no change", "least_change_taken_as_resolved": "0.65 eV"}, "hole barrier": {"bar": "missed, with an error in a change of substrate of 0.80 eV, against a bar of 0.40 and 1.71 for predicting no change", "least_change_taken_as_resolved": "0.8 eV"}}, "failed": {"a barrier's change between two metals on one substrate": "an error of 0.44 eV, against a bar of 0.40 and 0.38 for predicting no change", "work of separation": "an error in a change of 1.04 J/m², against a bar of 0.45 and 0.54 for predicting no change"}}, "known_limit": "Against measurements of liquid metals on crystals with a gap, this method's works of separation did worse than predicting no change. They are those of ideal, clean faces, and can be many times the measured ones, above all on diamond, SiC and nitrides. Our DFT code often warns that a k-mesh, which is shifted off Γ, lacks the crystal's symmetry. For 107 bulk crystals with that warning, the HSE06 gaps were within 0.1 eV of VASP's. Its effect on the slabs is untested.", "warnings": ["Nothing tests how far the two crystals would react in time, or whether this interface could be grown. Other faces, endings or oxygen contents can give very different values."], "caution": "Some of these results are doubtful; see the notes after them.", "substrate": {"formula": "AlF3", "space_group": "R-3c", "lattice_lengths_A": [4.795, 4.795, 12.48], "face": "(0001)", "cells_in_the_ending": 2, "outer_planes_before_relaxing": "F₃, Al₂ at 1.0 Å, F₆ at 2.1 Å", "on_the_relaxed_bare_face": "each element's outermost atom lies at a depth of 0.0 Å for F and 1.3 Å for Al", "hse06_gap_eV": 10.75, "r2scan_rvv10_gap_without_spin_orbit_coupling_eV": 9.22, "spin_orbit_coupling_included": false, "bare_ionisation_energy_eV": 14.42, "bare_electron_affinity_eV": 3.68}, "film": {"formula": "ScTe", "space_group": "P6_3/mmc", "lattice_lengths_A": [4.122, 4.122, 13.718], "face": "(10-10)", "cells_in_the_ending": 1, "outer_planes_before_relaxing": "Te, Sc₂ at 1.2 Å, Te₂ at 2.4 Å", "on_the_relaxed_bare_face": "each element's outermost atom lies at a depth of 0.0 Å for Te and 1.3 Å for Sc", "note": "The lattice lengths are the unstrained crystal's, and the bare levels the strained film's.", "bare_work_function_eV": 3.56}, "fit": "2 cells of ScTe(10-10) on 6 of AlF₃(0001), with [1-210] along [1-100], in 119.5 Å² and 280 atoms; the film is strained by +4.9% and +0.7% in the plane and −2.8% along its normal", "values": {"electron_barrier_eV": 1.2, "hole_barrier_eV": 9.55, "work_of_separation_J_per_m2": 0.6, "shortest_distance_across_A": 2.17, "interface_dipole_eV": -1.31}, "standard_errors": {}, "definitions": {"electron_barrier_eV": "The substrate's conduction edge less the Fermi level.", "hole_barrier_eV": "The Fermi level less the substrate's valence edge.", "work_of_separation_J_per_m2": "The energy to part the interface into two relaxed slabs, with the film still strained.", "shortest_distance_across_A": "The shortest distance between an atom of the substrate and one of the film.", "interface_dipole_eV": "How far joining raises the film's levels against the substrate's, from where a common vacuum level puts them."}, "search": ["the learned potential PET-MAD, with D3's dispersion, relaxed 32 placings of 2 pairs of endings, and has a work of separation of 0.79 J/m² for this one", "AlF₃(0001) is made neutral by a partly filled outer plane, and ends, before relaxing and in 2 cells of its face, in F₃, Al₂ at 1.0 Å, F₆ at 2.1 Å", "ScTe ends, before relaxing and in one cell of its face, in Te, Sc₂ at 1.2 Å, Te₂ at 2.4 Å"], "other_endings": ["in the same DFT with AlF₃ ending in F, Al at 1.0 Å, F₅ at 2.1 Å, which ranks 0.14 J/m² behind: electron barrier 1.85 eV, hole barrier 8.90 eV, dipole −1.00 eV and work of separation 0.42 J/m², with a bare ionisation energy of 13.46 eV for AlF₃ and Sc–F nearest across (its joined cell's furthest atom, of F, moved 2.19 Å; less sure, for a rearranged joined cell and a rearranged bare slab)"], "bonding": "shortest distance across 2.17 Å (Sc–F, the film's atom first); contacts within 1.17 times their covalent radii and 0.7 Å of both atoms' shortest: Sc–F 4.2 per nm² at 2.17–2.47 Å, Te–Al 2.5 per nm² at 2.50–3.01 Å", "structure": {"cell_A": [[-7.193, -4.153, 0.0], [7.193, -12.458, 0.0], [0.0, 0.0, 48.0]], "symbols": "F F F Al Al F F F F F F Al Al F F F F F F Al Al F F F F F F Al Al F F F F F F Al Al F F F F F F Al Al F F F F F F Al Al F F F F F F Al Al F F F F F F Al Al F F F F F F Al Al F F F F F F Al Al F F F F F F Al Al F F F F F F Al Al F F F F F F Al Al F F F F F F Al Al F F F F F F Al Al F F F F F F Al Al F F F F F F Al Al F F F F F F Al Al F F F F F F Al Al F F F F F F Al Al F F F F F F Al Al F F F F F F Al Al F F F F F F Al Al F F F F F F Al Al F F F F F F Al Al F F F F F F Al Al F F F Te Sc Sc Te Te Sc Sc Te Sc Sc Te Te Te Sc Sc Te Sc Sc Te Te Te Sc Sc Te Sc Sc Te Te Te Sc Sc Te Te Sc Sc Te Te Sc Sc Te Sc Sc Te Te Te Sc Sc Te Sc Sc Te Te Te Sc Sc Te Sc Sc Te Te Te Sc Sc Te", "substrate_atoms": 216, "positions_from_the_learned_potential_A": [[-2.36, -6.9, 6.59], [1.34, -8.23, 7.19], [2.72, -6.01, 6.8], [-2.38, -6.89, 8.2], [2.22, -7.05, 7.98], [0.88, -6.62, 9.09], [2.95, -8.28, 9.12], [0.94, -9.94, 9.15], [-1.5, -10.81, 9.01], [-1.94, -8.37, 8.99], [3.28, -5.86, 9.18], [0.04, -5.49, 10.16], [-2.48, -9.72, 10.13], [1.45, -8.56, 11.2], [-0.5, -6.91, 11.17], [1.46, -5.27, 11.21], [-3.34, -8.54, 11.18], [-2.87, -11.08, 11.21], [-0.98, -9.41, 11.14], [-0.01, -8.3, 12.22], [-4.79, -8.31, 12.24], [3.35, -8.03, 13.27], [2.88, -5.54, 13.27], [0.96, -7.19, 13.27], [-1.44, -8.03, 13.27], [0.48, -9.69, 13.27], [-1.44, -11.35, 13.27], [2.4, -6.92, 14.31], [-2.4, -6.92, 14.31], [1.44, -5.81, 15.35], [1.91, -8.31, 15.35], [3.84, -6.65, 15.35], [-0.96, -9.96, 15.35], [-2.88, -8.31, 15.35], [-0.96, -6.65, 15.35], [-0.0, -5.54, 16.39], [-2.4, -9.69, 16.39], [-3.84, -9.42, 17.43], [-1.91, -11.07, 17.43], [3.35, -8.58, 17.43], [0.96, -9.42, 17.43], [0.48, -6.92, 17.43], [-1.44, -8.58, 17.43], [2.4, -4.15, 18.47], [-0.0, -8.31, 18.47], [3.84, -7.19, 19.51], [1.91, -5.54, 19.51], [-3.35, -8.03, 19.51], [-0.96, -7.19, 19.51], [-0.48, -9.69, 19.51], [1.44, -8.03, 19.51], [2.4, -6.92, 20.53], [-2.4, -6.91, 20.5], [-1.44, -10.82, 21.56], [-1.84, -8.26, 21.58], [-3.84, -9.9, 21.6], [0.94, -6.67, 21.6], [2.87, -8.27, 21.68], [0.93, -9.97, 21.63], [-2.32, -9.65, 22.52], [-0.03, -5.56, 22.6], [-3.25, -8.49, 23.69], [-2.85, -10.94, 23.62], [-0.91, -9.43, 23.63], [1.39, -8.66, 23.79], [-0.56, -6.91, 23.71], [1.48, -5.39, 23.69], [4.63, -8.18, 24.61], [-0.09, -8.27, 24.75], [-1.28, -8.79, 25.97], [3.16, -7.59, 25.5], [0.79, -7.31, 25.92], [-4.76, -2.75, 6.59], [-1.06, -4.08, 7.19], [0.32, -1.86, 6.8], [2.42, -15.2, 8.2], [-0.17, -2.9, 7.98], [-1.51, -2.47, 9.09], [0.56, -4.13, 9.12], [-1.46, -5.79, 9.15], [-3.9, -6.66, 9.01], [-4.33, -4.22, 8.99], [0.88, -1.7, 9.18], [4.84, -13.8, 10.16], [-4.87, -5.57, 10.13], [-0.95, -4.41, 11.2], [-2.9, -2.76, 11.17], [-0.93, -1.12, 11.21], [-5.74, -4.39, 11.18], [-5.27, -6.93, 11.21], [-3.38, -5.26, 11.14], [-2.41, -4.15, 12.22], [-7.18, -4.15, 12.24], [0.96, -3.88, 13.27], [0.48, -1.38, 13.27], [-1.44, -3.04, 13.27], [-3.84, -3.88, 13.27], [-1.91, -5.54, 13.27], [-3.84, -7.19, 13.27], [0.0, -2.77, 14.31], [-4.8, -2.77, 14.31], [-0.96, -1.66, 15.35], [-0.48, -4.15, 15.35], [1.44, -2.5, 15.35], [-3.35, -5.81, 15.35], [-5.28, -4.15, 15.35], [-3.35, -2.5, 15.35], [-2.4, -1.38, 16.39], [-4.8, -5.54, 16.39], [-6.24, -5.26, 17.43], [-4.31, -6.92, 17.43], [0.96, -4.43, 17.43], [-1.44, -5.26, 17.43], [-1.91, -2.77, 17.43], [-3.84, -4.43, 17.43], [0.0, -0.0, 18.47], [-2.4, -4.15, 18.47], [1.44, -3.04, 19.51], [-0.48, -1.38, 19.51], [-5.75, -3.88, 19.51], [-3.35, -3.04, 19.51], [-2.88, -5.54, 19.51], [-0.96, -3.88, 19.51], [0.01, -2.78, 20.5], [2.38, -15.22, 20.5], [-3.85, -6.71, 21.61], [-4.28, -4.15, 21.55], [0.94, -1.63, 21.61], [-1.43, -2.55, 21.56], [0.52, -4.15, 21.63], [-1.49, -5.77, 21.62], [-4.76, -5.51, 22.55], [-2.45, -1.52, 22.57], [-5.69, -4.35, 23.67], [-5.4, -6.85, 23.69], [-3.43, -5.31, 23.73], [-0.81, -4.38, 23.75], [-2.91, -2.96, 23.53], [-0.97, -1.27, 23.68], [-4.79, -8.29, 24.39], [-2.3, -4.26, 24.73], [-2.05, -5.6, 25.73], [2.31, -4.08, 26.01], [-2.28, -3.02, 25.87], [0.03, -11.06, 6.59], [3.73, -12.38, 7.19], [5.12, -10.16, 6.8], [0.02, -11.04, 8.2], [4.62, -11.2, 7.98], [3.28, -10.77, 9.09], [5.35, -12.43, 9.12], [3.34, -14.09, 9.15], [0.89, -14.96, 9.01], [0.46, -12.52, 8.99], [5.68, -10.01, 9.18], [2.44, -9.65, 10.16], [-0.08, -13.87, 10.13], [3.85, -12.71, 11.2], [1.9, -11.06, 11.17], [3.86, -9.42, 11.21], [-0.94, -12.69, 11.18], [-0.48, -15.23, 11.21], [1.42, -13.57, 11.14], [2.39, -12.45, 12.22], [-2.39, -12.46, 12.24], [5.75, -12.19, 13.27], [5.28, -9.69, 13.27], [3.35, -11.35, 13.27], [0.96, -12.19, 13.27], [2.88, -13.84, 13.27], [0.96, -15.5, 13.27], [4.8, -11.07, 14.31], [-0.0, -11.07, 14.31], [3.84, -9.96, 15.35], [4.31, -12.46, 15.35], [6.24, -10.8, 15.35], [1.44, -14.11, 15.35], [-0.48, -12.46, 15.35], [1.44, -10.8, 15.35], [2.4, -9.69, 16.39], [-0.0, -13.84, 16.39], [-1.44, -13.57, 17.43], [0.48, -15.23, 17.43], [5.75, -12.73, 17.43], [3.35, -13.57, 17.43], [2.88, -11.07, 17.43], [0.96, -12.73, 17.43], [4.8, -8.31, 18.47], [2.4, -12.46, 18.47], [6.24, -11.35, 19.51], [4.31, -9.69, 19.51], [-0.96, -12.19, 19.51], [1.44, -11.35, 19.51], [1.91, -13.84, 19.51], [3.84, -12.19, 19.51], [4.79, -11.08, 20.53], [0.01, -11.08, 20.5], [0.94, -14.97, 21.67], [0.5, -12.43, 21.6], [5.74, -9.97, 21.63], [3.36, -10.8, 21.63], [5.26, -12.49, 21.66], [3.3, -14.1, 21.57], [-0.01, -13.77, 22.63], [2.36, -9.71, 22.64], [-1.02, -12.68, 23.7], [-0.58, -15.15, 23.78], [1.4, -13.53, 23.73], [3.85, -12.95, 23.74], [2.01, -11.14, 23.75], [3.8, -9.46, 23.75], [-0.04, -0.04, 24.39], [2.52, -12.48, 24.79], [1.82, -13.44, 26.09], [0.06, -0.15, 26.01], [3.83, -11.8, 25.83], [-3.82, -5.19, 41.41], [-1.19, -5.6, 40.09], [-2.86, -2.71, 40.07], [1.53, -14.46, 39.46], [-1.98, -8.38, 39.46], [-3.04, -10.7, 38.0], [-1.01, -14.22, 38.0], [-5.62, -6.24, 37.83], [-2.83, -6.91, 36.98], [-4.81, -3.49, 36.98], [-0.23, -11.42, 37.2], [-0.22, -15.6, 35.75], [-3.83, -9.33, 35.75], [-1.15, -9.8, 34.71], [0.7, -13.05, 34.7], [-3.82, -5.2, 34.65], [-1.1, -5.78, 33.51], [-2.95, -2.54, 33.51], [1.57, -10.39, 33.57], [1.55, -14.47, 32.43], [-2.02, -8.35, 32.44], [-2.94, -10.83, 31.24], [-1.13, -14.08, 31.25], [-5.57, -6.24, 31.05], [-2.84, -6.98, 30.19], [-4.86, -3.48, 30.24], [-0.21, -11.41, 30.2], [3.63, -13.75, 28.84], [-0.24, -7.17, 28.89], [-1.16, -9.74, 27.97], [0.99, -13.02, 28.08], [1.39, -10.37, 26.84], [-0.23, -3.12, 41.41], [-4.79, -7.67, 40.09], [-6.45, -4.79, 40.07], [5.12, -12.38, 39.46], [1.62, -6.31, 39.46], [0.56, -8.63, 38.0], [2.59, -12.14, 38.0], [-2.02, -4.16, 37.83], [0.76, -4.83, 36.98], [-1.22, -1.41, 36.98], [3.37, -9.35, 37.2], [3.37, -13.52, 35.75], [-0.23, -7.26, 35.75], [2.44, -7.73, 34.71], [4.3, -10.97, 34.7], [-0.22, -3.12, 34.65], [-4.69, -7.86, 33.51], [-6.55, -4.61, 33.51], [-2.03, -12.46, 33.57], [5.14, -12.42, 32.44], [1.6, -6.28, 32.43], [0.59, -8.76, 31.28], [2.57, -12.04, 31.11], [-2.03, -4.19, 31.06], [0.77, -4.8, 30.27], [-1.11, -1.41, 30.29], [3.3, -9.3, 30.08], [-0.24, -15.59, 28.87], [-3.9, -9.39, 28.8], [2.36, -7.77, 27.44], [4.09, -11.05, 27.89], [-1.73, -12.64, 27.0]], "relaxed_positions_A": [[-2.36, -6.9, 6.59], [1.34, -8.23, 7.19], [2.72, -6.01, 6.8], [-2.38, -6.89, 8.2], [2.22, -7.05, 7.98], [0.88, -6.62, 9.09], [2.95, -8.28, 9.12], [0.94, -9.94, 9.15], [-1.5, -10.81, 9.01], [-1.94, -8.37, 8.99], [3.28, -5.86, 9.18], [0.04, -5.49, 10.16], [-2.48, -9.72, 10.13], [1.45, -8.56, 11.2], [-0.5, -6.91, 11.17], [1.46, -5.27, 11.21], [-3.34, -8.54, 11.18], [-2.87, -11.08, 11.21], [-0.98, -9.41, 11.14], [-0.01, -8.3, 12.22], [-4.79, -8.31, 12.24], [3.35, -8.03, 13.27], [2.88, -5.54, 13.27], [0.96, -7.19, 13.27], [-1.44, -8.03, 13.27], [0.48, -9.69, 13.27], [-1.44, -11.35, 13.27], [2.4, -6.92, 14.31], [-2.4, -6.92, 14.31], [1.44, -5.81, 15.35], [1.91, -8.31, 15.35], [3.84, -6.65, 15.35], [-0.96, -9.96, 15.35], [-2.88, -8.31, 15.35], [-0.96, -6.65, 15.35], [0.0, -5.54, 16.39], [-2.4, -9.69, 16.39], [-3.84, -9.42, 17.43], [-1.91, -11.07, 17.43], [3.35, -8.58, 17.43], [0.96, -9.42, 17.43], [0.48, -6.92, 17.43], [-1.44, -8.58, 17.43], [2.4, -4.15, 18.47], [0.0, -8.31, 18.47], [3.84, -7.19, 19.51], [1.91, -5.54, 19.51], [-3.35, -8.03, 19.51], [-0.96, -7.19, 19.51], [-0.48, -9.69, 19.51], [1.44, -8.03, 19.51], [2.41, -6.91, 20.57], [-2.4, -6.92, 20.54], [-1.44, -10.8, 21.54], [-1.88, -8.28, 21.59], [-3.83, -9.9, 21.59], [0.94, -6.67, 21.6], [2.88, -8.28, 21.63], [0.95, -9.95, 21.59], [-2.31, -9.67, 22.6], [-0.06, -5.64, 22.68], [-3.28, -8.54, 23.73], [-2.88, -11.0, 23.59], [-0.88, -9.49, 23.65], [1.41, -8.62, 23.71], [-0.55, -7.02, 23.72], [1.45, -5.36, 23.71], [4.61, -8.19, 24.69], [0.01, -8.38, 24.86], [-1.33, -8.73, 25.94], [3.19, -7.57, 25.53], [0.81, -7.23, 25.85], [-4.76, -2.75, 6.59], [-1.06, -4.08, 7.19], [0.32, -1.86, 6.8], [2.42, -15.2, 8.2], [-0.17, -2.9, 7.98], [-1.51, -2.47, 9.09], [0.56, -4.13, 9.12], [-1.46, -5.79, 9.15], [-3.9, -6.66, 9.01], [-4.33, -4.22, 8.99], [0.88, -1.7, 9.18], [4.84, -13.8, 10.16], [-4.87, -5.57, 10.13], [-0.95, -4.41, 11.2], [-2.9, -2.76, 11.17], [-0.93, -1.12, 11.21], [-5.74, -4.39, 11.18], [-5.27, -6.93, 11.21], [-3.38, -5.26, 11.14], [-2.41, -4.15, 12.22], [-7.18, -4.15, 12.24], [0.96, -3.88, 13.27], [0.48, -1.38, 13.27], [-1.44, -3.04, 13.27], [-3.84, -3.88, 13.27], [-1.91, -5.54, 13.27], [-3.84, -7.19, 13.27], [0.0, -2.77, 14.31], [-4.8, -2.77, 14.31], [-0.96, -1.66, 15.35], [-0.48, -4.15, 15.35], [1.44, -2.5, 15.35], [-3.35, -5.81, 15.35], [-5.28, -4.15, 15.35], [-3.35, -2.5, 15.35], [-2.4, -1.38, 16.39], [-4.8, -5.54, 16.39], [-6.24, -5.26, 17.43], [-4.31, -6.92, 17.43], [0.96, -4.43, 17.43], [-1.44, -5.26, 17.43], [-1.91, -2.77, 17.43], [-3.84, -4.43, 17.43], [0.0, 0.0, 18.47], [-2.4, -4.15, 18.47], [1.44, -3.04, 19.51], [-0.48, -1.38, 19.51], [-5.75, -3.88, 19.51], [-3.35, -3.04, 19.51], [-2.88, -5.54, 19.51], [-0.96, -3.88, 19.51], [0.0, -2.79, 20.58], [2.37, -15.22, 20.55], [-3.86, -6.7, 21.57], [-4.29, -4.15, 21.54], [0.97, -1.66, 21.62], [-1.46, -2.52, 21.6], [0.46, -4.18, 21.66], [-1.47, -5.81, 21.61], [-4.71, -5.51, 22.6], [-2.47, -1.44, 22.63], [-5.68, -4.39, 23.66], [-5.31, -6.87, 23.69], [-3.29, -5.28, 23.59], [-0.92, -4.56, 23.79], [-2.98, -2.84, 23.64], [-0.98, -1.16, 23.64], [-4.81, -8.31, 24.48], [-2.32, -4.06, 24.8], [-3.12, -4.9, 26.0], [2.18, -4.04, 26.07], [-1.4, -2.93, 25.63], [0.03, -11.06, 6.59], [3.73, -12.38, 7.19], [5.12, -10.16, 6.8], [0.02, -11.04, 8.2], [4.62, -11.2, 7.98], [3.28, -10.77, 9.09], [5.35, -12.43, 9.12], [3.34, -14.09, 9.15], [0.89, -14.96, 9.01], [0.46, -12.52, 8.99], [5.68, -10.01, 9.18], [2.44, -9.65, 10.16], [-0.08, -13.87, 10.13], [3.85, -12.71, 11.2], [1.9, -11.06, 11.17], [3.86, -9.42, 11.21], [-0.94, -12.69, 11.18], [-0.48, -15.23, 11.21], [1.42, -13.57, 11.14], [2.39, -12.45, 12.22], [-2.39, -12.46, 12.24], [5.75, -12.19, 13.27], [5.28, -9.69, 13.27], [3.35, -11.35, 13.27], [0.96, -12.19, 13.27], [2.88, -13.84, 13.27], [0.96, -15.5, 13.27], [4.8, -11.07, 14.31], [0.0, -11.07, 14.31], [3.84, -9.96, 15.35], [4.31, -12.46, 15.35], [6.24, -10.8, 15.35], [1.44, -14.11, 15.35], [-0.48, -12.46, 15.35], [1.44, -10.8, 15.35], [2.4, -9.69, 16.39], [0.0, -13.84, 16.39], [-1.44, -13.57, 17.43], [0.48, -15.23, 17.43], [5.75, -12.73, 17.43], [3.35, -13.57, 17.43], [2.88, -11.07, 17.43], [0.96, -12.73, 17.43], [4.8, -8.31, 18.47], [2.4, -12.46, 18.47], [6.24, -11.35, 19.51], [4.31, -9.69, 19.51], [-0.96, -12.19, 19.51], [1.44, -11.35, 19.51], [1.91, -13.84, 19.51], [3.84, -12.19, 19.51], [4.8, -11.07, 20.57], [0.01, -11.07, 20.55], [0.95, -14.95, 21.67], [0.49, -12.44, 21.58], [5.78, -9.99, 21.63], [3.36, -10.76, 21.58], [5.25, -12.47, 21.63], [3.32, -14.11, 21.56], [0.0, -13.75, 22.7], [2.38, -9.69, 22.66], [-1.05, -12.66, 23.66], [-0.52, -15.16, 23.82], [1.38, -13.47, 23.75], [3.78, -12.87, 23.7], [2.02, -11.13, 23.64], [3.81, -9.43, 23.72], [0.0, -0.04, 24.47], [2.52, -12.34, 24.91], [2.01, -13.55, 26.05], [0.18, -0.28, 26.05], [3.98, -11.8, 25.8], [-3.75, -5.22, 41.37], [-1.12, -5.62, 40.04], [-2.78, -2.74, 40.03], [1.6, -14.49, 39.42], [-1.91, -8.41, 39.42], [-2.97, -10.73, 37.96], [-0.94, -14.25, 37.96], [-5.54, -6.27, 37.79], [-2.76, -6.94, 36.94], [-4.74, -3.51, 36.94], [-0.15, -11.45, 37.16], [-0.15, -15.62, 35.71], [-3.75, -9.36, 35.71], [-1.08, -9.83, 34.67], [0.77, -13.08, 34.66], [-3.75, -5.22, 34.6], [-1.02, -5.81, 33.47], [-2.88, -2.56, 33.46], [1.65, -10.42, 33.53], [1.62, -14.48, 32.36], [-1.95, -8.38, 32.39], [-2.89, -10.83, 31.1], [-1.05, -14.11, 31.16], [-5.5, -6.27, 31.02], [-2.73, -7.06, 30.09], [-4.81, -3.48, 30.13], [-0.14, -11.43, 30.13], [3.76, -13.88, 28.7], [-0.16, -7.25, 28.82], [-1.16, -9.82, 27.94], [1.12, -13.03, 28.04], [1.41, -10.38, 26.63], [-0.15, -3.14, 41.37], [-4.72, -7.7, 40.04], [-6.38, -4.82, 40.03], [5.2, -12.41, 39.42], [1.69, -6.34, 39.42], [0.63, -8.65, 37.96], [2.66, -12.17, 37.96], [-1.95, -4.19, 37.79], [0.84, -4.86, 36.94], [-1.14, -1.44, 36.94], [3.44, -9.38, 37.16], [3.45, -13.55, 35.71], [-0.16, -7.29, 35.71], [2.52, -7.76, 34.67], [4.37, -11.0, 34.66], [-0.15, -3.15, 34.6], [-4.62, -7.88, 33.47], [-6.47, -4.64, 33.46], [-1.95, -12.49, 33.53], [5.19, -12.43, 32.37], [1.68, -6.32, 32.38], [0.66, -8.8, 31.21], [2.65, -12.1, 30.93], [-1.94, -4.22, 31.04], [0.87, -4.91, 30.14], [-1.03, -1.36, 30.19], [3.36, -9.32, 30.03], [-0.15, -15.6, 28.78], [-3.85, -9.34, 28.69], [2.5, -7.77, 27.57], [4.14, -11.12, 27.9], [-1.61, -12.75, 26.96]], "largest_force_eV_per_A": 0.119}, "notes_on_the_results": {"warnings": ["AlF₃'s bare levels, and so the dipole, are those of its partly filled plane, and may be far from a real surface's. So may the line-up, where the crystals hardly bond.", "The joined cell has rearranged, moving an atom of F in AlF₃ by 2.1 Å, and another search could end elsewhere.", "Alone, the slab of AlF₃ has rearranged, moving an atom of F by 1.6 Å. Its bare levels are that slab's, and the work is measured against it."]}, "run_times": ["structure search with the learned potential PET-MAD and D3 (280 atoms): 1,201 s on 16 vCPUs (Intel Xeon).", "r²SCAN+rVV10 potentials and edges of a bulk crystal in our DFT code (8 atoms): 9 s on 16 vCPUs (AMD EPYC).", "HSE06 band edges of a bulk crystal in our DFT code (8 atoms): 10 s on 16 vCPUs (Intel Xeon).", "r²SCAN+rVV10 relaxation of a slab in our DFT code, 7 runs (64 to 280 atoms): 59 to 3,687 s each on 16 vCPUs (Intel Xeon).", "r²SCAN+rVV10 single point of a slab in our DFT code, 4 runs (64 to 280 atoms): 128 to 774 s each on 16 vCPUs (Intel Xeon).", "r²SCAN+rVV10 single point of a slab in our DFT code (280 atoms): 372 s on 60 vCPUs (Intel Xeon)."]}